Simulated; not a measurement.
{"formula": "Ba10TiRu4O20", "space_group": "Fmm2", "property": "band gap", "method": {"name": "HSE06, without phonons or spin–orbit coupling", "program": "dft", "known_error": "In our tests HSE06 and r²SCAN disagreed on which magnets are half-metals, as on Co₂MnSi and Co₂FeSi, and we have no test of one spin's gap against measurement."}, "notes": ["HSE06 exaggerates a metal's splitting of the spins, and can make a half-metal of one that really has no such gap, or no moments.", "The calculation keeps the crystal's symmetry, so it could miss a gap that needs orbitals or charges to order, or atoms to pair.", "Spin–orbit coupling, which is left out, can open a gap in a partly filled 4d or 5d shell.", "The remaining notes are on the crystal's structure and ground state.", "Without a U, r²SCAN can turn an insulating oxide or halide with moments into a metal.", "r²SCAN can give a metal moments that are too large, or that the real one lacks, and can choose the wrong order."], "caution": "Some of these results are doubtful; see the notes after them.", "values": {"band_gap_eV": 0.0, "gap_of_one_spin_eV": 1.22}, "structure": {"cell": {"a": 5.665, "b": 66.836, "c": 5.667}, "sites": [["Ba", "8c", 0, 0.0289, 0.0019], ["Ba", "8c", 0, 0.0709, 0.4999], ["Ba", "8c", 0, 0.129, 0.5], ["Ba", "8c", 0, 0.171, 1], ["Ba", "8c", 0, 0.229, 1], ["Ti", "4a", 0, 0, 0.5107], ["Ru", "8c", 0, 0.1, 1], ["Ru", "8c", 0, 0.2, 0.5], ["O", "8c", 0, 0.0296, 0.4933], ["O", "8c", 0, 0.0694, 1], ["O", "8c", 0, 0.1306, 1], ["O", "8c", 0, 0.1694, 0.5], ["O", "8c", 0, 0.2306, 0.5], ["O", "8d", 0.247, 0, 0.7425], ["O", "16e", 0.25, 0.0999, 0.25], ["O", "16e", 0.25, 0.2, 0.25]], "relaxed_in": "r²SCAN", "starting_structure": "a guess, made by putting other elements into another crystal's structure, and relaxing or resizing it with learned potentials"}, "ground_state": {"method": "r²SCAN", "program": "dft", "energy_above_hull_meV_per_atom": 3, "band_gap_eV": 0.0, "magnetic_order": "ferromagnetic", "kind_of_order_is_decided_in_this_method": false}, "notes_on_the_results": {"notes": ["It is a half-metal in HSE06: the majority spin has a gap of 1.22 eV, with the Fermi level about 1.0 eV above the gap's lower edge.", "HSE06's state is the lower of two that were found with the d or f orbitals filled differently, by 5 meV per atom.", "In r²SCAN it isn't a half-metal.", "The remaining notes are on the crystal's structure and ground state.", "The magnetic order is undecided, since the lowest states are too close to rank with confidence.", "The ground state leaves out spin–orbit coupling, which is strong on Ru, and can change or remove the moments, and with them the order and any gap."]}, "run_times": {"this_property": ["HSE06 single point with band energies, 2 runs (35 atoms, 45 k-points, bands at 7 k-points, spin-polarised): 4.2 to 6.1 min each on 32 vCPUs (AMD EPYC).", "PBEsol+U single point, 2 runs (35 atoms, 15 k-points, spin-polarised): 3.9 to 4.8 min each on 4 vCPUs (AMD EPYC).", "PBEsol+U single point, 2 runs (35 atoms, 15 k-points, spin-polarised): 5.5 to 5.8 min each on 16 vCPUs (AMD EPYC).", "PBEsol+U search for the lowest filling of the orbitals (35 atoms, 15 k-points, spin-polarised, light settings): 15 min on 16 vCPUs (AMD EPYC).", "PBEsol+U single point, 2 runs (35 atoms, 15 k-points, spin-polarised): 53 to 99 s each on 4 vCPUs (AMD EPYC).", "Together these used 13 vCPU-hours."]}}